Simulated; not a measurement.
{"series": "Adsorption of compounds of Ta on Ge(100)-(2×1), with one OH and one H on each dimer, and every OH on the same side of the row", "what_changes": "the ligands", "about": "These values are gathered from the members' own records, and the series may have further members that aren't given here. A pair of members is compared in the methods that have both. The methods disagree on it if two put it in opposite orders, each by more than any stated margin, and it's otherwise too close to tell if one is within that margin. Signs are counted likewise. A percentage is null where the mean size is within the margin. Agreement between methods doesn't show that they're right.", "quantities": [{"quantity": "adsorption energy, in eV", "methods_and_checks": ["Plane-wave PAW DFT, with one adsorbate in a periodic slab's cell. A learned potential proposed the poses, r²SCAN+rVV10 relaxed the best, and the other functionals took its lowest structure, which they relaxed again on metals and left as it was elsewhere, so another form may be lower in them. Each value is for the lowest structure found in which the adsorbate stays whole, counted from the clean slab and the free adsorbate, and is negative for binding. A member that reacted in every start, or in effect in its lowest structure, is missing. Reactions weren't searched for and no barrier was calculated, so a member with no remark on a lower product may be only metastable too. Members can also differ in their cell, as each one's coverage shows, and unlike surfaces in their slab's thickness and in how fully they're ended."], "members": [{"member": "TaCl5", "note": "0.8 per nm²; Ta bonded to the surface's O at 1.88 Å, hydrogen-bonded, with 1 O–H bond of the slab opened; its class is unchecked against measurements", "r²SCAN+rVV10": -1.96, "rev-vdW-DF2": -1.8, "RPBE-D3": -1.61, "HSE06-D3": -2.12, "ωB97M-V": -2.16}, {"member": "Ta(NMe2)5", "note": "0.8 per nm²; Ta bonded to the surface's O at 2.42 Å, hydrogen-bonded; the search also met a lower product of a reaction, at -1.20 eV in r²SCAN+rVV10; its class is unchecked against measurements", "r²SCAN+rVV10": -1.04, "rev-vdW-DF2": -0.78, "RPBE-D3": -0.73, "HSE06-D3": -1.02, "ωB97M-V": -1.17}, {"member": "Ta(NtBu)(NEt2)3", "note": "0.4 per nm²; hydrogen-bonded; the search also met a lower product of a reaction, at -1.88 eV in r²SCAN+rVV10; its class is unchecked against measurements", "r²SCAN+rVV10": -1.11, "rev-vdW-DF2": -1.01, "RPBE-D3": -0.98, "HSE06-D3": -1.15, "ωB97M-V": -1.13}], "agreement": {"margin": 0.05, "all methods": {"on_each_member's_sign": {"agree": 3, "disagree": 0}, "on_each_pair's_order": {"agree": 2, "disagree": 0, "too_close_to_tell": 1}}, "rev-vdW-DF2 against r²SCAN+rVV10": {"on_each_member's_sign": {"agree": 3, "disagree": 0}, "on_each_pair's_order": {"agree": 3, "disagree": 0}, "mean_difference": 0.173, "mean_absolute_difference_as_percent_of_the_mean_size": 12.7, "mean_absolute_difference_in_changes_between_members_as_percent_of_their_mean_size": 17.4}, "RPBE-D3 against r²SCAN+rVV10": {"on_each_member's_sign": {"agree": 3, "disagree": 0}, "on_each_pair's_order": {"agree": 3, "disagree": 0}, "mean_difference": 0.263, "mean_absolute_difference_as_percent_of_the_mean_size": 19.2, "mean_absolute_difference_in_changes_between_members_as_percent_of_their_mean_size": 23.9}, "HSE06-D3 against r²SCAN+rVV10": {"on_each_member's_sign": {"agree": 3, "disagree": 0}, "on_each_pair's_order": {"agree": 3, "disagree": 0}, "mean_difference": -0.06, "mean_absolute_difference_as_percent_of_the_mean_size": 5.4, "mean_absolute_difference_in_changes_between_members_as_percent_of_their_mean_size": 19.6}, "ωB97M-V against r²SCAN+rVV10": {"on_each_member's_sign": {"agree": 3, "disagree": 0}, "on_each_pair's_order": {"agree": 2, "disagree": 0, "too_close_to_tell": 1}, "mean_difference": -0.117, "mean_absolute_difference_as_percent_of_the_mean_size": 8.5, "mean_absolute_difference_in_changes_between_members_as_percent_of_their_mean_size": 19.6}}}]}